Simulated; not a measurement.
{"series": "Thermal ALD from TiF4 and Al(CH3)2Cl and then H2", "what_changes": "the film or its face", "about": "These values are gathered from the members' own records, and the series may have further members that aren't given here. A pair of members is compared in the methods that have both. The methods disagree on it if two put it in opposite orders, each by more than any stated margin, and it's otherwise too close to tell if one is within that margin. Signs are counted likewise. A percentage is null where the mean size is within the margin. Agreement between methods doesn't show that they're right.", "quantities": [{"quantity": "the width of the film's window of self-limited growth up to 400 °C, in K (25 for each temperature in it)", "methods_and_checks": ["Our own mean-field simulations of thermal ALD on one face of the film, every 25 °C from 50 to 650 °C, with rate constants from plane-wave DFT: rev-vdW-DF2's structures and vibrations, and each functional's single points. Doses are 10 Pa of the precursor for 2 s and 100 Pa of each co-reactant for 10 s. optB88-vdW is close kin to rev-vdW-DF2, and RPBE has no dispersion, which can give a molecule a false barrier to landing. The model has only the film's own surface and buries free carbon only where a quantity says so, so it can miss the decomposition that ends a real window. It assumes that by-products never return, so that an uphill cycle can run, that a dose of Si or B limits itself, and that just one layer of a compound film can react in a cycle, and mixes freely. It also assumes that H and a co-reactant's own species don't crowd the precursor's, though in DFT's layers they do. Many windows rest on that, so a note gives rev-vdW-DF2's value with shared crowding where it differs. Each cycle has its own list of steps, whose choice can change a carbon-bearing precursor's growth hundreds of times, and decide whether there is any. A full layer can jam, since a step's products need their whole size in it, which can give a false lack of growth. Growth can be very sensitive to those sizes: making one residue 7% smaller cut one cycle's a hundredfold, and giving fragments that differ only in H their own sizes, in place of one, moved some onsets by over 200 K, in several functionals alike. Growth counts as the film's where it's near its composition, the precursor doesn't go on depositing with its residues, and no one foreign solid stays favoured, with over one atom a nm² of its foreign elements on the face, through all the doses (in unlimited growth, the precursor's) of the last cycle, or of most of the last ones where they swing. One usually is after some dose, so a real film may be impure. Growth doesn't count as self-limited where a longer dose of the precursor, or of a co-reactant with Al or Zn, was found to raise the deposit steeply, to several layers. All four functionals put every checked deposition from a halide, a carbonyl or RuO4 too far uphill, by about half of its enthalpy's mean size, so a lack of growth, or etching, may be false even where they agree. This model missed our pass mark against published processes (70% of each outcome right, and temperatures within 50 K, better than guessing their median and 75% in order). So did an earlier version, whose cases guided its changes. It ran at its own doses, on flat faces, and is fitted to no case, but wasn't built blind to any. Growth counted, self-limited or not, at any temperature that the paper tried, unless one foreign solid stayed favoured. The figures are rev-vdW-DF2's. Its new cases are too few for a pass. Of 6 processes that grew the metal, it grew it in 3, but all of those are just old cases with one more dose. In 6 that grew an oxide or a nitride, it grew no metal, but nothing else either. For 7 precursors, its temperatures of decomposition were a mean 219 K from the published ones (42% of the absolute temperature; +162 K with its sign), or 120 K (23%; +40 K) if their carbon can become graphite, against 85 K for guessing their median. Many of the published ones are only upper bounds, and one is disputed. On the old cases, which are no test of the changes, it grew the metal in 19 of the 24 that did (RPBE in 4, and rev-vdW-DF2 in 2 if every adsorbate crowds every other), and wrongly in 3 of the 11 that didn't. It was off by 78 K (16%; +58 K) in 18 lowest reported temperatures of growth, against 47 K for guessing, and by 267 K (50%; +255 K) in 8 of decomposition, or 126 K (24%; +37 K) with graphite, against 86 K. Temperatures outside 50 to 650 °C count as those ends, and without graphite 9 of the 15 precursors didn't decompose below 650 °C. Most of the processes that grew the metal burn the ligands of Ru, Rh or Ir, and none confirms the model's growth from a chloride, or of a silicide or an aluminide. The model also missed our pass mark on published processes for Co, Cu, Ni, Pt, W and four nitrides, with no silicide or aluminide among them. They were listed beforehand, but the model was then changed after runs on closely related cycles, and a few weren't calculated. In rev-vdW-DF2 it grew the metal in 13 of 15 that did (7 if every adsorbate crowds every other, and 4 in RPBE), though two of those were only a Cu precursor's own decomposition. The count stayed at 13 until more of nitrogen's steps were added, which made it 14, but that came after these results had been seen, so the gain is no test. It grew the metal in just 2 of 12 more that had been set aside as poorer tests. It grew a conducting nitride in 2 of 10 that did, and only from 450 °C. Of 28 that gave an oxide, another nitride or nothing, it wrongly grew the conductor in 11 (4 with that crowding), and nothing in 14. With O₂ or O₃ as the only co-reactant, all 12 processes of Co, Cu, Ni and W really gave oxides, but it gave the metal in 7. It was off by a mean 122 K (23% of the absolute temperature; +89 K with its sign) in 11 lowest reported temperatures of growth, most of all on the nitrides, against 79 K for guessing their median. In 11 temperatures of decomposition, many only bounds and none on Cu or Ni, it was off by 264 K (51%; +264 K), or 135 K (26%; +84 K) with graphite, against 66 K. Those figures count as 650 °C the 2 that didn't grow below that, and the 7 that didn't decompose (1 with graphite)."], "members": [{"member": "Al₃Ti(110)", "note": "AlF or AlF3 or TiF3 leaves as fast as its vapour pressure in the model allows at 275 to 450 °C in rev-vdW-DF2; 375 to 625 °C in r²SCAN+rVV10; 300 to 475 °C in optB88-vdW; 150 °C in RPBE. That rate is an upper bound, and the pressure can be several powers of ten off, so any etching, onset or end of growth there is unsure. Up to 400 °C the film is etched as TiCl4 in only some functionals (350 to 400 °C in optB88-vdW; 225 to 275 °C in RPBE), so that may be their error. Up to 400 °C the film is etched as TiF3 in only some functionals (375 to 400 °C in rev-vdW-DF2; 300 to 400 °C in RPBE), so that may be their error. At 300 °C that gas's vapour pressure is about 1e-5 Pa in rev-vdW-DF2, 1e-8 Pa in r²SCAN+rVV10, 1e-6 Pa in optB88-vdW and 1e3 Pa in RPBE. In rev-vdW-DF2 at 275 to 400 °C a dose converts or removes nearly all of the main solid in the one layer within reach, so with a deeper reach it might go on. Near or below the simulated amounts of C*, DFT's layers rebuild the face or react, so their saturation is unsure, and a real face may go on reacting.", "rev-vdW-DF2": 0.0, "optB88-vdW": 0.0, "RPBE": 0.0}, {"member": "γ-TiAl(110)", "note": "AlF or AlF3 or TiF3 leaves as fast as its vapour pressure in the model allows at 275 to 375 °C in rev-vdW-DF2; 375 to 625 °C in r²SCAN+rVV10; 300 to 425 °C in optB88-vdW. That rate is an upper bound, and the pressure can be several powers of ten off, so any etching, onset or end of growth there is unsure. Up to 400 °C the film is etched as TiCl4 in only some functionals (200 to 250 °C in rev-vdW-DF2; 175 to 250 °C in optB88-vdW; 175 and 225 °C in RPBE), so that may be their error. Up to 400 °C the film is etched as TiF3 in only some functionals (350 to 400 °C in RPBE), so that may be their error. At 350 °C that gas's vapour pressure is about 1e-3 Pa in rev-vdW-DF2, 1e-6 Pa in r²SCAN+rVV10, 1e-5 Pa in optB88-vdW and 1e4 Pa in RPBE. In rev-vdW-DF2 at 400 °C a dose converts or removes nearly all of the main solid in the one layer within reach, so with a deeper reach it might go on. Near or below the simulated amounts of C*, DFT's layers rebuild the face or react, so their saturation is unsure, and a real face may go on reacting.", "rev-vdW-DF2": 0.0, "r²SCAN+rVV10": 0.0, "optB88-vdW": 0.0, "RPBE": 0.0}]}]}